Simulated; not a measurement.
{"reaction": "Hf(N(CH3)2)4 + cyclo[CH2SiH2CH2SiH2] → Hf(CH2SiH2CH2SiH2N(CH3)2)(N(CH3)2)3", "site": "cyclo[CH2SiH2CH2SiH2] stands for a carbosilane ring of two Si. The surface is a low-k SiOCH.", "what": "Exchange, which opens the ring. It breaks Hf–N and Si–C, and makes Hf–C and Si–N.", "about": "In area-selective deposition, unwanted growth often starts at a few sites or flaws of the surface that should stay bare. This is one first reaction at such a site, of a precursor, a fragment of one, an inhibitor, a co-reactant or a by-product. The second reactant is a small molecule that stands for one site of a surface, and its other groups only cap the bonds that would go on into the solid. It's free in the gas, so it lacks the solid's stiffness, crowding and neighbouring sites, and a cap that bends round and binds can set a value or a trend. Each molecule is taken as a monomer, though some dimerise, as many of Al's do. The entropies and rates are those of two free molecules, so they don't give a chance of sticking to a surface. The reaction was listed by rule, so the same pair may react faster in another way, and its molecules may never have been made. A complex may be held by a cap, and needn't be the lowest. Formulas show which atoms were joined at the start, and no multiple bonds.", "method": {"program": "PySCF 2.15.1, in Gaussian basis sets with density fitting. Elements beyond Kr have scalar-relativistic core potentials, and lighter ones no relativity.", "search": "The learned potential OrbMol-v2 searched each molecule's shapes, conformers and spins. It sought the path from random guesses with the bonds half made, and by drawing the free molecules together, and followed each saddle down on both sides. Isomers of one complex are taken to interconvert freely.", "structures": "The lowest few forms of each molecule and the lowest path's saddles were relaxed in ωB97X-D3(BJ), in def2-TZVP with def2-SVP on C and H. So were that path's intermediates, and the reactants' complex and the deepest one where the potential binds them by over 34 kJ/mol, in one whole spin. That functional also gave the harmonic vibrations (by finite differences), the dipoles, the Mayer bond orders and the Hirshfeld charges, whose free atoms are spherical, spin-restricted Hartree–Fock ones.", "energies": "Single points on those structures in def2-TZVPD, with no counterpoise correction. ωB97M-V is the main method, and each molecule has the spin that is lowest in it. Open shells are unrestricted, and so is a singlet saddle, pair's complex or molecule with a partly filled d shell, where ωB97X-D3(BJ) finds that lower. Those states were tested for stability only in that functional, from which the others start. The d⁰ molecules of Cr, Ru and Os were tested too, unless a doubt says otherwise, but are taken as open shells only where all four functionals prefer that by 8 kJ/mol or more, since exact exchange favours it. Other singlet molecules are restricted and untested. r²SCAN has no exact exchange, and usually puts barriers too low. Spin–orbit coupling is left out, but for the levels of free O, OH and halogen atoms, which are from separate first-order PBE0 runs in our DFT code.", "thermal_terms": "Ideal gases at 1 bar, of rigid rotors with unscaled harmonic vibrations, each in one conformer. The entropy of modes under about 100 cm⁻¹ is damped by Grimme's formula. All the methods share these terms.", "rates": "Transition-state theory from the free reactants over each saddle, with Eckart's tunnelling. That is in series with their meeting, as hard spheres 5 Å across, and with the products' parting, by detailed balance with such a meeting (or for a single product, with its falling apart at kT/h). They're forward rates, in the limit of high pressure, with any complex in a steady state. An error of 10 kJ/mol changes one eightfold at 300 °C. The shared entropies' error can be tenfold too, and isn't in the spread."}, "known_errors": ["Against measurements on small molecules, ωB97M-V missed three of our five marks. Its reaction enthalpies are off by 7 kJ/mol on average (8%) in 27 cases with no transition metal, which passed, and by 20 (24%) in 14 with one, which missed. Its 16 rates of abstraction are off threefold on average, which passed. Its 12 other rates are off twentyfold, and their changes between like cases by 106%, which missed. The worst are its only two of transition metals: Ti(NMe2)4 with NH3 is ten million times too slow, for no known reason, and Fe(CO)4 with H2, which changes spin, 20,000 times too fast. Its 20 activation energies are off by 7 kJ/mol (42%), which missed. In that order CCSD(T), which lacks that Ti case, is off by 6%, 16%, elevenfold, eightfold and 21%. Four more cases have no calculated rate. Nearly all the rates are of silanes and germanes, and none is of Mo, W, Ru, Rh or Ir, nor of an exchange between centres, a silylation, an addition to an oxo or a transfer of O.", "In 47 random cases with a rate, most of them small, a separate search from other random starts gave one over ten times higher in 1 (2%), by 300,000 times, and over ten times lower in 2.", "DFT refines only the potential's lowest saddle for a stage, unless that fails. ", "No site's model was checked against a measurement on a surface. So a small difference between two sites may be chance."], "molecules": {"Hf(N(CH3)2)4": {"spin": "singlet", "reacting_bonds": ["Hf–N 2.05 Å, order 1.04"], "charges_e": ["Hf +0.70"], "dipole_D": 0.01, "symmetry_number": 2}, "cyclo[CH2SiH2CH2SiH2]": {"spin": "singlet", "reacting_bonds": ["Si–C 1.89 Å, order 1.03"], "charges_e": ["Si +0.34"], "dipole_D": 0.4, "symmetry_number": 2}, "Hf(CH2SiH2CH2SiH2N(CH3)2)(N(CH3)2)3": {"spin": "singlet", "reacting_bonds": ["Hf–C 2.29 Å, order 0.94", "Si–N 1.77 Å, order 0.90"], "charges_e": ["Hf +0.65", "Si +0.37"], "dipole_D": 3.04, "symmetry_number": 1}}, "the_parted_bond_in_the_product": "Hf–N 2.58 Å, order 0.20", "reaction_enthalpy_at_298_K_kJ_mol": {"ωB97M-V": -87.8, "PW6B95-D3(BJ)": -80.3, "PBE0-D3(BJ)": -76.0, "r²SCAN-D4": -75.1, "range": "12.7 kJ/mol, 16% of their mean size", "signs": "agree"}, "of_which_zero_point_kJ_mol": 12.6, "reaction_entropy_at_298_K_J_mol_K": -213.6, "ωB97M-V_reaction_free_energy_at_1_bar_kJ_mol": {"100 °C": -8.7, "200 °C": 11.6, "300 °C": 31.6, "400 °C": 51.2}, "paths": [{"whole_spin": "singlet", "tries": 224, "path": "The lowest found. A lower one may exist.", "stages": [{"saddle_between": "the reactants' complex and the product, by descents on the potential, whose saddle is like this one", "imaginary_mode_cm-1": "148i", "enthalpy_over_the_free_reactants_at_298_K_kJ_mol": {"ωB97M-V": 18.4, "PW6B95-D3(BJ)": 11.2, "PBE0-D3(BJ)": 22.8, "r²SCAN-D4": 28.5, "range": "17.3 kJ/mol, 86% of their mean size", "signs": "agree"}, "of_which_zero_point_kJ_mol": 15.2, "entropy_at_298_K_J_mol_K": -232.9, "parting": ["Hf–N 2.31 Å, order 0.40", "Si–C 2.14 Å, order 0.66"], "forming": ["Hf–C 2.57 Å, order 0.35", "Si–N 1.90 Å, order 0.73"], "other_bonds_between_the_two": ["Hf–Si 2.85 Å, order 0.22", "Hf–H 2.32 Å, order 0.20"], "charge_on_the_first_reactants_atoms_e": 0.1, "structure_Å": "Hf 0.00 0.00 0.00; C 1.04 2.73 1.42; H 1.06 3.38 2.31; H 2.06 2.72 0.99; H 0.37 3.19 0.68; N 0.61 1.38 1.76; C 1.54 0.81 2.74; H 1.55 1.41 3.67; H 2.56 0.78 2.33; H 1.25 -0.22 3.00; C 1.52 -2.73 0.55; H 0.48 -3.09 0.61; H 2.02 -3.29 -0.27; H 2.03 -3.02 1.49; N 1.55 -1.30 0.33; C 2.91 -0.82 0.21; H 2.92 0.27 0.00; H 3.45 -1.31 -0.63; H 3.51 -0.99 1.12; C 0.56 2.29 -2.21; H 1.56 2.70 -2.42; H -0.02 2.35 -3.16; H 0.07 2.95 -1.49; N 0.64 0.93 -1.72; C 1.27 0.05 -2.69; H 0.71 0.04 -3.65; H 1.31 -0.98 -2.32; H 2.31 0.37 -2.92; C -2.10 -2.36 0.28; H -1.94 -3.37 -0.16; H -3.19 -2.21 0.37; H -1.69 -2.37 1.30; N -1.47 -1.33 -0.52; C -2.05 -1.29 -1.86; H -1.56 -0.52 -2.47; H -1.94 -2.26 -2.38; H -3.13 -1.05 -1.82; C -1.80 1.79 0.38; H -1.54 1.66 -0.68; H -1.71 2.88 0.55; Si -1.18 1.14 2.33; H -0.71 1.23 3.77; H -1.13 -0.35 2.00; C -3.02 1.55 2.68; H -3.45 0.95 3.49; H -3.08 2.61 2.96; Si -3.53 1.36 0.90; H -4.59 2.28 0.40; H -3.92 -0.03 0.55"}]}], "rates": {"°C": [100, 200, 300, 400], "log10_rate_constant_cm3_per_molecule_and_s": {"ωB97M-V": [-21.0, -20.2, -19.5, -19.1], "PW6B95-D3(BJ)": [-20.0, -19.4, -18.9, -18.5], "PBE0-D3(BJ)": [-21.6, -20.6, -19.9, -19.4], "r²SCAN-D4": [-22.4, -21.3, -20.5, -19.8], "range": [2.4, 1.9, 1.6, 1.3]}, "ωB97M-V_log10_chance_per_collision": [-11.4, -10.6, -10.1, -9.6], "ωB97M-V_limited_at_300_°C_by": "a saddle", "ωB97M-V_tunnelling_factor_at_the_highest_saddle": [1.0, 1.0, 1.0, 1.0]}, "doubts": ["Some of these results are doubtful; see the notes after them."], "notes_on_the_results": {"doubts": ["In the product the new group has bent back and binds the metal again (Hf–N 2.58 Å, order 0.20), which lowers its enthalpy and entropy. A surface may not allow that, unless it's by a neighbouring group of the site itself.", "The highest saddle is also held by another of the model's groups (Hf–H 2.32 Å, order 0.20). Unless that is a neighbouring group of the site itself, a surface may not offer it, so the saddle may lie too low."]}, "run_times": ["search over shapes, conformers and spins, with the learned potential OrbMol-v2, 2 runs (37 to 49 atoms): 169 to 420 s each on 16 vCPUs (AMD EPYC).", "ωB97X-D3(BJ) relaxations and vibrations, and single points in four functionals, in PySCF (37 atoms): 4,979 s on 16 vCPUs (Intel Xeon).", "search over shapes, conformers and spins, with the learned potential OrbMol-v2 (12 atoms): 24 s on 4 vCPUs (AMD EPYC).", "ωB97X-D3(BJ) relaxations and vibrations, and single points in four functionals, in PySCF (12 atoms): 348 s on 4 vCPUs (AMD EPYC).", "ωB97X-D3(BJ) relaxations and vibrations, and single points in four functionals, in PySCF (49 atoms): 13,854 s on 32 vCPUs (AMD EPYC).", "search for a reaction's path, with the learned potential OrbMol-v2 (49 atoms): 3,288 s on 16 vCPUs (Intel Xeon).", "ωB97X-D3(BJ) saddle search and vibrations, and single points in four functionals, in PySCF (49 atoms): 12,554 s on 32 vCPUs (AMD EPYC).", "search for a reaction's path, with the learned potential OrbMol-v2 (49 atoms): 4,986 s on 32 vCPUs (AMD EPYC)."]}